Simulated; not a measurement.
{"formula": "SrLaSi4N7", "space_group": "P6_3mc", "property": "phonon spectrum", "method": {"name": "harmonic phonons by finite displacements in r²SCAN", "program": "Our DFT code for the forces and phonopy 4.13 for the interpolation, with our own scripts for the force constants and sums", "known_error": "In our tests of r²SCAN, 11 of 136 crystals with a measured structure had an imaginary mode, and in 7 crystals whose lowest mode was at 20i to 73i cm⁻¹, VASP's lay within 9 cm⁻¹ of it."}, "notes": ["The force constants are from frozen waves at 4 distinct wavevectors, on a superlattice that is at least 12 Å across.", "The LO–TO splitting is from Born charges and ε∞ found by perturbation theory in our DFT code with r²SCAN.", "The optical frequencies at Γ are without the shift of the longitudinal modes.", "The zone's boundary is listed only where a wave doubles the cell.", "The dispersion's lines are in the reciprocal axes of the conventional cell, and run from Γ up to the wave that doubles the primitive cell. A point with * is interpolated, which is least sure for the lowest branches, and can make a real mode imaginary. At ζ = 0 the longitudinal modes have their shift for that direction.", "A negative frequency is an imaginary one.", "The remaining notes are on the crystal's structure and ground state.", "The gap in r²SCAN is typically 20 to 30% too narrow, by our tests."], "caution": "Some of these results are doubtful; see the notes after them.", "values": {"has_imaginary_modes": true, "most_imaginary_frequency_cm-1": -124, "most_imaginary_at": "Γ", "highest_frequency_cm-1": 1083, "optical_frequencies_at_gamma_cm-1": [-124, -103, 65, 65, 82, 82, 98, 107, 111, 111, 148, 148, 152, 152, 172, 196, 196, 196, 222, 222, 268, 288, 288, 288, 288, 341, 341, 360, 360, 385, 385, 400, 400, 415, 425, 434, 434, 466, 466, 494, 494, 499, 522, 522, 544, 544, 545, 552, 586, 646, 679, 728, 728, 733, 733, 768, 777, 777, 779, 789, 789, 789, 864, 875, 875, 908, 908, 915, 915, 982, 982, 984, 984, 1015, 1074], "highest_longitudinal_frequency_at_gamma_cm-1": 1083, "frequencies_at_zone_boundary_cm-1": {"M": [-123, -87, 67, 75, 82, 82, 91, 95, 115, 116, 122, 129, 136, 145, 146, 172, 175, 190, 195, 218, 219, 227, 268, 269, 283, 293, 301, 304, 340, 351, 360, 363, 372, 372, 417, 428, 440, 445, 457, 468, 475, 476, 488, 490, 499, 509, 510, 537, 538, 560, 561, 566, 627, 672, 714, 724, 724, 734, 753, 755, 771, 775, 777, 780, 856, 883, 884, 885, 907, 912, 952, 976, 984, 984, 1008, 1023, 1026, 1043], "A": [-114, -114, 59, 59, 59, 59, 91, 91, 91, 91, 95, 95, 146, 146, 149, 149, 149, 149, 208, 208, 208, 208, 228, 228, 286, 286, 286, 286, 341, 341, 374, 374, 374, 374, 413, 413, 413, 413, 447, 447, 485, 485, 485, 485, 516, 516, 532, 532, 532, 532, 583, 583, 676, 676, 731, 731, 731, 731, 781, 781, 783, 783, 783, 783, 853, 853, 875, 875, 912, 912, 912, 912, 983, 983, 983, 983, 1079, 1079], "L": [-103, -103, 73, 73, 75, 75, 97, 97, 118, 118, 121, 121, 141, 141, 155, 155, 183, 183, 199, 199, 224, 224, 278, 278, 287, 287, 315, 315, 328, 328, 358, 358, 372, 372, 422, 422, 451, 451, 464, 464, 479, 479, 481, 481, 518, 518, 524, 524, 535, 535, 568, 568, 647, 647, 719, 719, 728, 728, 758, 758, 773, 773, 775, 775, 871, 871, 884, 884, 910, 910, 961, 961, 984, 984, 1015, 1015, 1038, 1038]}, "dispersion_cm-1": {"(ζ, 0, 0)": {"ζ = 0": [-124, -103, 0, 0, 0, 65, 65, 81, 98, 99, 107, 111, 111, 148, 152, 152, 166, 172, 196, 196, 201, 222, 222, 268, 288, 288, 288, 310, 341, 341, 360, 360, 385, 400, 400, 412, 415, 425, 434, 437, 466, 485, 494, 494, 499, 522, 522, 544, 545, 552, 553, 586, 646, 679, 728, 729, 733, 733, 768, 777, 779, 789, 789, 789, 824, 864, 875, 875, 908, 908, 915, 967, 982, 982, 984, 1015, 1038, 1074], "ζ = 1/4*": [-114, -106, 49, 63, 70, 76, 84, 95, 96, 107, 119, 120, 129, 142, 148, 165, 169, 178, 197, 207, 222, 222, 231, 248, 279, 290, 305, 310, 331, 352, 359, 374, 378, 383, 412, 423, 431, 432, 449, 450, 464, 474, 484, 494, 501, 517, 529, 542, 543, 552, 560, 571, 636, 675, 721, 729, 731, 732, 759, 767, 770, 774, 784, 787, 845, 871, 879, 880, 908, 915, 933, 971, 983, 984, 995, 1018, 1034, 1060], "ζ = 1/2": [-123, -87, 67, 75, 82, 82, 91, 95, 115, 116, 122, 129, 136, 145, 146, 172, 175, 190, 195, 218, 219, 227, 268, 269, 283, 293, 301, 304, 340, 351, 360, 363, 372, 372, 417, 428, 440, 445, 457, 468, 475, 476, 488, 490, 499, 509, 510, 537, 538, 560, 561, 566, 627, 672, 714, 724, 724, 734, 753, 755, 771, 775, 777, 780, 856, 883, 884, 885, 907, 912, 952, 976, 984, 984, 1008, 1023, 1026, 1043]}, "(ζ, ζ, 0)": {"ζ = 0": [-124, -103, 0, 0, 0, 65, 65, 81, 98, 99, 107, 111, 111, 148, 152, 152, 166, 172, 196, 196, 201, 222, 222, 268, 288, 288, 288, 310, 341, 341, 360, 360, 385, 400, 400, 412, 415, 425, 434, 437, 466, 485, 494, 494, 499, 522, 522, 544, 545, 552, 553, 586, 646, 679, 728, 729, 733, 733, 768, 777, 779, 789, 789, 789, 824, 864, 875, 875, 908, 908, 915, 967, 982, 982, 984, 1015, 1038, 1074], "ζ = 1/3*": [-122, -74, 76, 76, 77, 89, 89, 102, 114, 114, 134, 134, 134, 139, 172, 172, 179, 179, 185, 211, 243, 243, 251, 251, 285, 307, 307, 324, 324, 342, 369, 369, 369, 376, 423, 423, 443, 443, 450, 450, 461, 480, 489, 489, 516, 521, 521, 534, 548, 548, 560, 560, 622, 664, 725, 725, 741, 741, 741, 752, 757, 765, 779, 779, 869, 869, 886, 886, 919, 919, 952, 968, 988, 988, 1014, 1014, 1024, 1038], "ζ = 1/2": [-123, -87, 67, 75, 82, 82, 91, 95, 115, 116, 122, 129, 136, 145, 146, 172, 175, 190, 195, 218, 219, 227, 268, 269, 283, 293, 301, 304, 340, 351, 360, 363, 372, 372, 417, 428, 440, 445, 457, 468, 475, 476, 488, 490, 499, 509, 510, 537, 538, 560, 561, 566, 627, 672, 714, 724, 724, 734, 753, 755, 771, 775, 777, 780, 856, 883, 884, 885, 907, 912, 952, 976, 984, 984, 1008, 1023, 1026, 1043]}, "(0, 0, ζ)": {"ζ = 0": [-124, -103, 0, 0, 0, 65, 65, 81, 81, 98, 111, 111, 125, 148, 148, 152, 152, 172, 196, 196, 219, 222, 222, 268, 288, 288, 288, 288, 341, 341, 360, 360, 385, 385, 400, 400, 415, 434, 434, 458, 466, 466, 494, 494, 499, 522, 522, 544, 544, 547, 576, 586, 666, 679, 728, 728, 733, 733, 777, 777, 779, 788, 789, 789, 838, 864, 875, 875, 908, 908, 915, 915, 982, 982, 984, 984, 1074, 1083], "ζ = 1/4*": [-121, -106, 36, 36, 62, 65, 65, 83, 83, 98, 105, 105, 127, 148, 148, 150, 150, 167, 199, 199, 218, 218, 220, 251, 287, 287, 287, 287, 341, 341, 364, 364, 382, 382, 403, 403, 426, 426, 428, 456, 473, 473, 492, 492, 503, 525, 525, 536, 540, 540, 579, 585, 670, 679, 729, 729, 732, 732, 779, 779, 779, 785, 787, 787, 843, 861, 875, 875, 909, 909, 914, 914, 982, 982, 984, 984, 1076, 1082], "ζ = 1/2": [-114, -114, 59, 59, 59, 59, 91, 91, 91, 91, 95, 95, 146, 146, 149, 149, 149, 149, 208, 208, 208, 208, 228, 228, 286, 286, 286, 286, 341, 341, 374, 374, 374, 374, 413, 413, 413, 413, 447, 447, 485, 485, 485, 485, 516, 516, 532, 532, 532, 532, 583, 583, 676, 676, 731, 731, 731, 731, 781, 781, 783, 783, 783, 783, 853, 853, 875, 875, 912, 912, 912, 912, 983, 983, 983, 983, 1079, 1079]}}, "density_of_states": {"bin_width_cm-1": 100, "percent_of_modes": [8, 14, 9, 10, 13, 10, 3, 13, 5, 8, 5], "percent_imaginary": 2.6}, "mean_frequency_cm-1": null, "zero_point_energy_meV_per_atom": null, "vibrational_entropy_J_per_K_mol_atoms": null, "isochoric_heat_capacity_J_per_K_mol_atoms": null}, "structure": {"cell": {"a": 6.14, "c": 10.067}, "sites": [["Sr", "2b", "1/3", "2/3", 0], ["La", "2b", "1/3", "2/3", 0.363], ["Si", "2a", 0, 0, 0.4424], ["Si", "6c", 0.1744, 0.8256, 0.671], ["N", "2a", 0, 0, 0.253], ["N", "6c", 0.1483, 0.8517, 0.5041], ["N", "6c", 0.4849, 0.5151, 0.717]], "relaxed_in": "r²SCAN", "starting_structure": "a guess, made by putting other elements into another crystal's structure, and relaxing or resizing it with learned potentials"}, "ground_state": {"method": "r²SCAN", "program": "our DFT code", "energy_above_hull_meV_per_atom": 115, "magnetic_order": "none"}, "notes_on_the_results": {"notes": ["There are imaginary modes at 4 of the 4 wavevectors that were calculated. The lowest calculated mode is 124i cm⁻¹ at Γ. It has 88% of its kinetic energy on N and 12% on Si, and moves the atoms mostly perpendicular to c. N moves furthest. So the crystal would distort at 0 K, unless zero-point motion prevents it. Heat can make such a structure stable, which harmonic phonons can't show.", "The sums over the modes don't count as values, since they need every mode to be real. With every imaginary mode, which is 2.6% of all, taken as a real one of the same size, the sums over the zone give a mean frequency of 484 cm⁻¹, a zero-point energy of 90.1 meV per atom, and at 298 K an entropy of 16.1 and a heat capacity of 16.1 J/(K·mol of atoms). The lowest gap in the spectrum runs from 587 to 622 cm⁻¹."]}, "run_times": {"this_property": ["Our DFT code, r²SCAN single point (26 atoms, 144 k-points): 26 s on 4 vCPUs (AMD EPYC).", "Our DFT code, r²SCAN single point, 78 runs: from 13 s (26 atoms, 144 k-points) to 1.9 min (52 atoms, 72 k-points) on 16 vCPUs, summing to 69 min.", "Our DFT code, r²SCAN DFPT permittivity and Born charges with their ground state (26 atoms, 48 k-points, further k-points of its own for the field's response): 17 s on 16 vCPUs (AMD EPYC).", "phonopy, phonon spectrum and thermal properties from given force constants (26 atoms): 5 s on 4 vCPUs (AMD EPYC).", "phonopy, phonon density of states from given force constants (26 atoms): 3 s on 4 vCPUs (AMD EPYC).", "phonopy, phonon dispersion from given force constants (26 atoms): 2 s on 4 vCPUs (AMD EPYC).", "Together these used 19 vCPU-hours."]}}